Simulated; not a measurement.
{"reaction": "SiBr4 + Si2Cl6 → SiBr3SiCl3 + SiBrCl3", "what": "Silylation in the gas: Br on Si changes places with SiCl3 on the Si of Si2Cl6.", "about": "One reaction of two uncharged molecules in the gas. The first is a precursor for atomic layer or chemical vapour deposition, a fragment of one or the product of its earlier exchanges, and the other a co-reactant, etchant, by-product or radical that it may meet. Such reactions run where doses overlap, and are only analogues of those on a surface. The reaction was listed by rule, so the same pair may react faster in another way, and its molecules may never have been made. Each is taken as a monomer, though some, such as BH3 and many of Al's, dimerise. Formulas show which atoms are joined, and no multiple bonds.", "method": {"program": "PySCF 2.15.1, in Gaussian basis sets with density fitting. Elements beyond Kr have scalar-relativistic core potentials, and lighter ones no relativity.", "search": "The learned potential OrbMol-v2 searched each molecule's shapes, conformers and spins. It sought the path from random guesses with the bonds half made, and by drawing the free molecules together, and followed each saddle down on both sides. Isomers of one complex are taken to interconvert freely.", "structures": "The lowest few forms of each molecule and the lowest path's saddles were relaxed in ωB97X-D3(BJ), in def2-TZVP with def2-SVP on C and H. So were that path's intermediates, and the reactants' complex and the deepest one where the potential binds them by over 34 kJ/mol, in one whole spin. That functional also gave the harmonic vibrations (by finite differences), the dipoles, the Mayer bond orders and the Hirshfeld charges, whose free atoms are spherical, spin-restricted Hartree–Fock ones.", "energies": "Single points on those structures in def2-TZVPD, with no counterpoise correction. ωB97M-V is the main method, and each molecule has the spin that is lowest in it. Open shells are unrestricted, and so is a singlet saddle, pair's complex or molecule with a partly filled d shell, where ωB97X-D3(BJ) finds that lower. Those states were tested for stability only in that functional, from which the others start. The d⁰ molecules of Cr, Ru and Os were tested too, unless a doubt says otherwise, but are taken as open shells only where all four functionals prefer that by 8 kJ/mol or more, since exact exchange favours it. Other singlet molecules are restricted and untested. r²SCAN has no exact exchange, and usually puts barriers too low. Spin–orbit coupling is left out, but for the levels of free O, OH and halogen atoms, which are from separate first-order PBE0 runs in our DFT code.", "CCSD(T)": "On restricted Hartree–Fock orbitals with a frozen core, in def2-TZVPP, plus MP2's change on going to def2-QZVPP. It isn't extrapolated to a complete basis. Transition metals' outer s and p shells, and the d shells of Ga to Br and In to I, are correlated in these valence bases with no counterpoise correction, which overbinds their saddles and complexes (by up to 26 kJ/mol, or 39%, in a few tests in MP2).", "thermal_terms": "Ideal gases at 1 bar, of rigid rotors with unscaled harmonic vibrations, each in one conformer. The entropy of modes under about 100 cm⁻¹ is damped by Grimme's formula. All the methods share these terms.", "rates": "Transition-state theory from the free reactants over each saddle, with Eckart's tunnelling. That is in series with their meeting, as hard spheres 5 Å across, and with the products' parting, by detailed balance with such a meeting (or for a single product, with its falling apart at kT/h). They're forward rates, in the limit of high pressure, with any complex in a steady state. An error of 10 kJ/mol changes one eightfold at 300 °C. The shared entropies' error can be tenfold too, and isn't in the spread."}, "known_errors": ["Against measurements on small molecules, ωB97M-V missed three of our five marks. Its reaction enthalpies are off by 7 kJ/mol on average (8%) in 27 cases with no transition metal, which passed, and by 20 (24%) in 14 with one, which missed. Its 16 rates of abstraction are off threefold on average, which passed. Its 12 other rates are off twentyfold, and their changes between like cases by 106%, which missed. The worst are its only two of transition metals: Ti(NMe2)4 with NH3 is ten million times too slow, for no known reason, and Fe(CO)4 with H2, which changes spin, 20,000 times too fast. Its 20 activation energies are off by 7 kJ/mol (42%), which missed. In that order CCSD(T), which lacks that Ti case, is off by 6%, 16%, elevenfold, eightfold and 21%. Four more cases have no calculated rate. Nearly all the rates are of silanes and germanes, and none is of Mo, W, Ru, Rh or Ir, nor of an exchange between centres, a silylation, an addition to an oxo or a transfer of O.", "In 47 random cases with a rate, most of them small, a separate search from other random starts gave one over ten times higher in 1 (2%), by 300,000 times, and over ten times lower in 2.", "DFT refines only the potential's lowest saddle for a stage, unless that fails. "], "molecules": {"SiBr4": {"spin": "singlet", "reacting_bonds": ["Si–Br 2.18 Å, order 1.26"], "charges_e": ["Si +0.25"], "dipole_D": 0.01, "symmetry_number": 12}, "Si2Cl6": {"spin": "singlet", "reacting_bonds": ["Si–Si 2.31 Å, order 0.90"], "charges_e": ["Si +0.24"], "dipole_D": 0.0, "symmetry_number": 6}, "SiBr3SiCl3": {"spin": "singlet", "reacting_bonds": ["Si–Si 2.30 Å, order 0.90"], "charges_e": ["Si +0.18"], "dipole_D": 0.18, "symmetry_number": 3}, "SiBrCl3": {"spin": "singlet", "reacting_bonds": ["Si–Br 2.18 Å, order 1.25"], "charges_e": ["Si +0.32"], "dipole_D": 0.09, "symmetry_number": 3}}, "reaction_enthalpy_at_298_K_kJ_mol": {"ωB97M-V": -7.5, "PW6B95-D3(BJ)": -7.9, "PBE0-D3(BJ)": -8.0, "r²SCAN-D4": -7.8, "CCSD(T)": -8.7, "range": "1.2 kJ/mol, of values near zero", "signs": "agree"}, "of_which_zero_point_kJ_mol": 0.2, "reaction_entropy_at_298_K_J_mol_K": 13.3, "ωB97M-V_reaction_free_energy_at_1_bar_kJ_mol": {"100 °C": -12.5, "200 °C": -13.8, "300 °C": -15.2, "400 °C": -16.5}, "paths": [{"whole_spin": "singlet", "tries": 192, "path": "The lowest found. A lower one may exist.", "stages": [{"saddle_between": "the reactants' complex and the products' complex, by descents in DFT", "imaginary_mode_cm-1": "176i", "enthalpy_over_the_free_reactants_at_298_K_kJ_mol": {"ωB97M-V": 314.8, "PW6B95-D3(BJ)": 297.2, "PBE0-D3(BJ)": 305.8, "r²SCAN-D4": 318.7, "range": "21.5 kJ/mol, 7% of their mean size", "signs": "agree"}, "of_which_zero_point_kJ_mol": 0.0, "entropy_at_298_K_J_mol_K": -180.8, "parting": ["Si–Br 2.34 Å, order 0.80", "Si–Si 3.15 Å, order 0.31"], "forming": ["Si–Si 3.19 Å, order 0.31", "Si–Br 2.33 Å, order 0.82"], "charge_on_the_first_reactants_atoms_e": 0.33, "structure_Å": "Br 0.00 0.00 0.00; Si -0.84 -1.88 0.66; Br -2.94 -2.36 0.73; Br 0.49 -3.74 0.19; Br -0.26 -1.95 2.81; Cl -3.15 -3.53 -2.61; Si -1.67 -2.06 -2.41; Cl -2.79 -0.32 -2.08; Cl -1.08 -1.71 -4.39; Si 1.08 -3.55 -2.06; Cl 1.79 -1.75 -2.56; Cl 2.79 -4.65 -1.75; Cl 0.01 -4.73 -3.26"}]}], "rates": {"°C": [100, 200, 300, 400], "log10_rate_constant_cm3_per_molecule_and_s": {"ωB97M-V": [-60.0, -50.6, -44.4, -40.1], "PW6B95-D3(BJ)": [-57.5, -48.6, -42.8, -38.7], "PBE0-D3(BJ)": [-58.8, -49.6, -43.6, -39.4], "r²SCAN-D4": [-60.6, -51.0, -44.8, -40.4], "range": [3.1, 2.4, 2.0, 1.7]}, "ωB97M-V_log10_chance_per_collision": [-50.3, -40.9, -34.8, -30.4], "ωB97M-V_limited_at_300_°C_by": "a saddle", "ωB97M-V_tunnelling_factor_at_the_highest_saddle": [1.0, 1.0, 1.0, 1.0]}, "run_times": ["search over shapes, conformers and spins, with the learned potential OrbMol-v2, 4 runs (5 to 8 atoms): 14 to 23 s each on 4 vCPUs (AMD EPYC, Intel Xeon).", "ωB97X-D3(BJ) relaxations and vibrations, and single points in four functionals, in PySCF, 3 runs (5 to 8 atoms): 165 to 576 s each on 8 vCPUs (AMD EPYC).", "ωB97X-D3(BJ) relaxations and vibrations, and single points in four functionals, in PySCF (8 atoms): 809 s on 16 vCPUs (AMD EPYC).", "search for a reaction's path, with the learned potential OrbMol-v2, 2 runs (13 atoms): 285 to 425 s each on 16 vCPUs (AMD EPYC).", "ωB97X-D3(BJ) saddle search and vibrations, and single points in four functionals, in PySCF (13 atoms): 12,129 s on 32 vCPUs (AMD EPYC).", "CCSD(T) in a triple-zeta basis, and MP2 in that and a quadruple-zeta one, in PySCF, 2 runs (5 to 8 atoms): 351 to 1,452 s each on 16 vCPUs (AMD EPYC).", "CCSD(T) in a triple-zeta basis, and MP2 in that and a quadruple-zeta one, in PySCF (8 atoms): 2,192 s on 32 vCPUs (AMD EPYC).", "CCSD(T) in a triple-zeta basis, and MP2 in that and a quadruple-zeta one, in PySCF (5 atoms): 267 s on 8 vCPUs (AMD EPYC)."]}